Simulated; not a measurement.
{"material": "Fm-3m VH₂(110) on P4/nmm BaHfN₂(001)", "family": "metals on semiconductors and insulators", "design": {"substrate": "BaHfN2", "film": "VH2", "fit": 1}, "method": "One abrupt interface between two stoichiometric slabs in vacuum, at 0 K, with the film strained to the substrate. Indices are on the axes of each space group's standard setting. Each crystal was relaxed beforehand in r²SCAN+rVV10 in VASP. The learned potential PET-MAD ranked its faces and endings, and with D3 chose the arrangement, and but for magnetic metals and some other magnets set the film's thinning and inner displacements and each slab's far face, which DFT holds as they are. r²SCAN+rVV10 in our DFT code (PAW, 480 eV, dipole correction) relaxed up to 6 Å on each side of the interface, and the same atoms of each slab alone, for up to three pairs of endings. The values are those of the pair with the highest work of separation less the cost of its two cuts, which is the potential's less what the bare slabs gain in DFT. Band edges are those of the unstrained bulk crystals in HSE06, plus any spin–orbit shift from r²SCAN in VASP, lined up by the atoms' potentials in each slab's middle, and followed to the interface along any field there.", "check_against_measurements": {"summary": "The barriers were compared with published measurements on 249 pairs, whatever face was measured and with a pair's two barriers related by its measured gap, and were 0.45 eV off for electrons and 0.53 for holes (root mean square), with the largest misses on wide gaps. Their differences between two substrates under one metal beat predicting none, though for electrons only narrowly without the gaps of over 5 eV, but those between two metals on one substrate didn't: they were 0.44 eV off against 0.38, though 70% of those measured at 0.2 eV or more had the right sign. The works were compared with those of 62 pairs, mostly from liquid drops on ceramics or glass and then raised by 28% (the median by which the solid metals' calculated surface energies exceed their liquids' measured surface tensions), and were 0.76 J/m² too high on average, most of all on nitrides, SiC and diamond, and their differences were worse than predicting none (1.04 against 0.54 J/m²). The dipole is unchecked. Where two metals' barriers were calculated to differ by 0.65 eV or more, the measured difference was typically a third of that, so a ranking of metals is the calculation's, and may not hold in real contacts. The 25 electron barriers that were calculated at 0.6 eV or less, with 1.5 eV or more for holes, were 0.5 eV too low on average. About a fifth of the library was added after this comparison: most of its magnets, ordered alloys and semimetals, every crystal of over 24 atoms, and those with Pr, Nd or a noble gas. Eleven electron barriers with those metals, seven of them Cr's, were then 0.77 eV off, or 0.43 without Cr on BN, which was 2.2 eV too low. Three more were stopped unfinished.", "properties": {"electron barrier": {"bar": "missed, with an error in a change of substrate of 0.63 eV, against a bar of 0.40 and 1.31 for predicting no change", "least_change_taken_as_resolved": "0.65 eV"}, "hole barrier": {"bar": "missed, with an error in a change of substrate of 0.80 eV, against a bar of 0.40 and 1.71 for predicting no change", "least_change_taken_as_resolved": "0.8 eV"}}, "failed": {"a barrier's change between two metals on one substrate": "an error of 0.44 eV, against a bar of 0.40 and 0.38 for predicting no change", "work of separation": "an error in a change of 1.04 J/m², against a bar of 0.45 and 0.54 for predicting no change"}}, "known_limit": "Against measurements of liquid metals on crystals with a gap, this method's works of separation did worse than predicting no change. They are those of ideal, clean faces, and can be many times the measured ones, above all on diamond, SiC and nitrides.", "warnings": ["VH₂ is taken to have no magnetic order, and so has no spin here, whether or not r²SCAN would give it a moment.", "Nothing tests how far the two crystals would react in time, or whether this interface could be grown. Other faces, endings or oxygen contents can give very different values."], "caution": "Some of these results are doubtful; see the notes after them.", "substrate": {"formula": "BaHfN2", "space_group": "P4/nmm", "lattice_lengths_A": [4.123, 4.123, 8.356], "face": "(001)", "cells_in_the_ending": 1, "outer_planes_before_relaxing": "BaN, Hf at 2.2 Å, N₂ at 2.9 Å", "on_the_relaxed_bare_face": "each element's outermost atom lies at a depth of 0.0 Å for Ba, 0.3 Å for N and 2.2 Å for Hf", "hse06_gap_eV": 2.14, "r2scan_rvv10_gap_without_spin_orbit_coupling_eV": 1.6, "spin_orbit_coupling_included": true, "bare_ionisation_energy_eV": 2.51, "bare_electron_affinity_eV": 0.37}, "film": {"formula": "VH2", "space_group": "Fm-3m", "lattice_lengths_A": [4.182, 4.182, 4.182], "face": "(110)", "cells_in_the_ending": 1, "outer_planes_before_relaxing": "VH₂, VH₂ at 1.5 Å, VH₂ at 3.0 Å", "on_the_relaxed_bare_face": "each element's outermost atom lies at a depth of 0.0 Å for H and 0.5 Å for V", "note": "The lattice lengths are the unstrained crystal's, and the bare levels the strained film's.", "bare_work_function_eV": 4.03}, "fit": "4 cells of VH₂(110) on 3 of BaHfN₂(001), with [1-10] along [110], in 51.0 Å² and 156 atoms; the film is strained by +4.6% and −1.4% in the plane and −1.2% along its normal", "values": {"electron_barrier_eV": 0.18, "hole_barrier_eV": 1.96, "work_of_separation_J_per_m2": 1.28, "shortest_distance_across_A": 2.03, "interface_dipole_eV": 3.48}, "standard_errors": {"electron_barrier_eV": 0.07, "hole_barrier_eV": 0.07, "interface_dipole_eV": 0.07}, "definitions": {"electron_barrier_eV": "The substrate's conduction edge less the Fermi level.", "hole_barrier_eV": "The Fermi level less the substrate's valence edge.", "work_of_separation_J_per_m2": "The energy to part the interface into two relaxed slabs, with the film still strained.", "shortest_distance_across_A": "The shortest distance between an atom of the substrate and one of the film.", "interface_dipole_eV": "How far joining raises the film's levels against the substrate's, from where a common vacuum level puts them.", "standard_errors": "Rough allowances for tied endings, a field in a slab, charge in r²SCAN's bands or a semimetal's gap on the k-mesh. They aren't statistical, and leave out the method's own error."}, "search": ["the learned potential PET-MAD, with D3's dispersion, relaxed 32 placings, and has a work of separation of 1.31 J/m² for this one", "BaHfN₂ ends, before relaxing and in one cell of its face, in BaN, Hf at 2.2 Å, N₂ at 2.9 Å", "VH₂ ends, before relaxing and in one cell of its face, in VH₂, VH₂ at 1.5 Å, VH₂ at 3.0 Å"], "other_endings": [], "bonding": "shortest distance across 2.03 Å (V–N, the film's atom first); contacts within 1.17 times their covalent radii and 0.7 Å of both atoms' shortest: V–N 3.9 per nm² at 2.03–2.04 Å, H–Ba 15.7 per nm² at 2.57–2.83 Å, V–Ba 3.9 per nm² at 2.95 Å", "structure": {"cell_A": [[4.123, 4.123, 0.0], [-8.246, 4.123, 0.0], [0.0, 0.0, 48.0]], "symbols": "Ba N Hf N N Hf N Ba Ba N Hf N N Hf N Ba Ba N Hf N N Hf N Ba Ba N Hf N N Hf N Ba Ba N Hf N N Hf N Ba Ba N Hf N N Hf N Ba Ba N Hf N N Hf N Ba Ba N Hf N N Hf N Ba Ba N Hf N N Hf N Ba V H H V H H V H H V H H V H H V H H V H H V H H V H H V H H V H H V H H V H H V H H V H H V H H V H H V H H V H H V H H V H H V H H V H H V H H V H H V H H V H H V H H", "substrate_atoms": 72, "positions_from_the_learned_potential_A": [[-4.12, 6.18, 7.25], [-2.07, 4.12, 7.6], [-2.06, 4.12, 9.56], [-4.12, 4.12, 10.28], [-2.06, 6.18, 10.28], [-4.12, 6.18, 10.99], [-4.12, 6.18, 12.97], [-2.06, 4.12, 13.19], [-4.12, 6.18, 15.72], [-2.06, 4.12, 15.94], [-2.06, 4.12, 17.92], [-4.12, 4.12, 18.63], [-2.06, 6.18, 18.63], [-4.12, 6.18, 19.35], [-4.12, 6.18, 21.33], [-2.06, 4.12, 21.54], [-4.12, 6.18, 24.08], [-2.06, 4.12, 24.29], [-2.06, 4.13, 26.25], [-4.13, 4.18, 26.93], [-2.11, 6.2, 26.96], [-4.11, 6.17, 27.79], [-4.05, 6.04, 29.86], [-2.06, 4.1, 29.75], [0.0, 2.06, 7.25], [-6.19, 4.12, 7.6], [-6.18, 4.12, 9.56], [-4.12, 8.24, 10.28], [-6.18, 6.18, 10.28], [0.0, 2.06, 10.99], [0.0, 2.06, 12.97], [-6.18, 4.12, 13.19], [0.0, 2.06, 15.72], [-6.18, 4.12, 15.94], [-6.18, 4.12, 17.92], [0.0, 0.0, 18.63], [2.06, 2.06, 18.63], [0.0, 2.06, 19.35], [0.0, 2.06, 21.33], [-6.18, 4.12, 21.54], [0.0, 2.06, 24.08], [-6.18, 4.12, 24.29], [-6.2, 4.14, 26.27], [-4.12, 8.24, 27.14], [-6.18, 6.18, 27.14], [-0.01, 2.07, 27.78], [-0.12, 2.11, 29.85], [-6.09, 4.05, 29.76], [0.0, 6.18, 7.25], [2.05, 4.12, 7.6], [2.06, 4.12, 9.56], [0.0, 4.12, 10.28], [-2.06, 2.06, 10.28], [0.0, 6.18, 10.99], [-4.12, 2.06, 12.97], [2.06, 4.12, 13.19], [-4.12, 2.06, 15.72], [2.06, 4.12, 15.94], [2.06, 4.12, 17.92], [0.0, 4.12, 18.63], [-2.06, 2.06, 18.63], [-4.12, 2.06, 19.35], [-4.12, 2.06, 21.33], [2.06, 4.12, 21.54], [-4.12, 2.06, 24.08], [2.06, 4.12, 24.29], [2.08, 4.11, 26.28], [0.02, 4.08, 26.96], [-2.01, 2.05, 26.94], [-4.12, 2.07, 27.54], [-4.1, 2.1, 29.43], [1.97, 4.25, 29.74], [-0.52, 2.52, 40.27], [-0.76, 0.78, 40.75], [-3.28, 7.43, 40.75], [-8.08, 4.23, 39.27], [-6.37, 4.56, 39.11], [0.49, 1.82, 39.11], [-0.39, 2.65, 37.74], [-0.62, 0.84, 37.75], [-3.23, 7.57, 37.75], [-8.11, 4.21, 36.31], [-6.3, 4.46, 36.31], [0.39, 1.89, 36.31], [-0.37, 2.68, 34.78], [-0.64, 0.89, 34.88], [-3.26, 7.55, 34.88], [0.04, 0.11, 33.37], [-6.47, 4.53, 33.67], [0.37, 1.84, 33.35], [-0.35, 2.36, 31.76], [-0.98, 0.66, 32.02], [-3.46, 7.67, 31.8], [-5.68, 3.55, 40.27], [-1.79, 5.94, 40.75], [-0.19, 4.34, 40.75], [-0.87, 5.26, 39.27], [0.84, 5.6, 39.11], [-4.66, 2.85, 39.11], [-5.55, 3.68, 37.74], [-1.65, 5.99, 37.75], [-0.14, 4.48, 37.75], [-0.89, 5.24, 36.31], [0.91, 5.5, 36.31], [-4.76, 2.92, 36.31], [-5.52, 3.66, 34.92], [-1.66, 5.96, 34.86], [-0.17, 4.48, 34.86], [-1.01, 5.12, 33.32], [0.79, 5.59, 33.51], [-4.66, 2.79, 33.53], [-6.06, 3.23, 32.63], [-1.86, 5.9, 31.66], [-0.23, 4.28, 31.65], [1.54, 4.58, 40.27], [1.3, 2.85, 40.75], [-5.35, 5.37, 40.75], [-6.02, 6.3, 39.27], [-4.31, 6.63, 39.11], [2.56, 3.88, 39.11], [1.67, 4.71, 37.74], [1.44, 2.9, 37.75], [-5.3, 5.51, 37.75], [-6.05, 6.27, 36.31], [-4.24, 6.53, 36.31], [2.46, 3.95, 36.31], [1.65, 4.73, 34.92], [1.42, 2.87, 34.89], [-5.24, 5.48, 34.89], [-6.02, 6.17, 33.37], [-4.29, 6.5, 33.35], [2.52, 3.79, 33.67], [1.22, 4.17, 32.63], [1.55, 2.66, 31.79], [-5.47, 5.14, 32.03], [-3.61, 5.61, 40.27], [-3.85, 3.88, 40.75], [-2.25, 2.28, 40.75], [-2.93, 3.2, 39.27], [-1.22, 3.53, 39.11], [-2.6, 4.91, 39.11], [-3.48, 5.74, 37.74], [-3.71, 3.93, 37.75], [-2.2, 2.42, 37.75], [-2.95, 3.18, 36.31], [-1.15, 3.43, 36.31], [-2.7, 4.98, 36.31], [-3.45, 5.76, 34.78], [-3.71, 3.95, 34.83], [-2.18, 2.42, 34.82], [-2.93, 3.2, 33.25], [-1.15, 3.31, 33.25], [-2.82, 4.98, 33.25], [-3.77, 5.78, 31.77], [-3.82, 3.94, 31.79], [-2.19, 2.33, 31.77]], "relaxed_positions_A": [[-4.12, 6.18, 7.25], [-2.07, 4.12, 7.6], [-2.06, 4.12, 9.56], [-4.12, 4.12, 10.28], [-2.06, 6.18, 10.28], [-4.12, 6.18, 10.99], [-4.12, 6.18, 12.97], [-2.06, 4.12, 13.19], [-4.12, 6.18, 15.72], [-2.06, 4.12, 15.94], [-2.06, 4.12, 17.92], [-4.12, 4.12, 18.63], [-2.06, 6.18, 18.63], [-4.12, 6.18, 19.35], [-4.12, 6.18, 21.33], [-2.06, 4.12, 21.54], [-4.12, 6.18, 24.08], [-2.06, 4.12, 24.29], [-2.06, 4.12, 26.25], [-4.13, 4.17, 26.94], [-2.11, 6.2, 26.93], [-4.1, 6.17, 27.78], [-4.03, 6.07, 29.83], [-2.09, 4.09, 29.84], [0.0, 2.06, 7.25], [-6.19, 4.12, 7.6], [-6.18, 4.12, 9.56], [-4.12, 8.24, 10.28], [-6.18, 6.18, 10.28], [0.0, 2.06, 10.99], [0.0, 2.06, 12.97], [-6.18, 4.12, 13.19], [0.0, 2.06, 15.72], [-6.18, 4.12, 15.94], [-6.18, 4.12, 17.92], [0.0, 0.0, 18.63], [2.06, 2.06, 18.63], [0.0, 2.06, 19.35], [0.0, 2.06, 21.33], [-6.18, 4.12, 21.54], [0.0, 2.06, 24.08], [-6.18, 4.12, 24.29], [-6.2, 4.14, 26.27], [-4.12, 8.25, 27.11], [-6.18, 6.19, 27.11], [-0.01, 2.08, 27.78], [-0.11, 2.15, 29.83], [-6.1, 4.07, 29.75], [0.0, 6.18, 7.25], [2.05, 4.12, 7.6], [2.06, 4.12, 9.56], [0.0, 4.12, 10.28], [-2.06, 2.06, 10.28], [0.0, 6.18, 10.99], [-4.12, 2.06, 12.97], [2.06, 4.12, 13.19], [-4.12, 2.06, 15.72], [2.06, 4.12, 15.94], [2.06, 4.12, 17.92], [0.0, 4.12, 18.63], [-2.06, 2.06, 18.63], [-4.12, 2.06, 19.35], [-4.12, 2.06, 21.33], [2.06, 4.12, 21.54], [-4.12, 2.06, 24.08], [2.06, 4.12, 24.29], [2.08, 4.11, 26.27], [0.01, 4.08, 26.93], [-2.02, 2.05, 26.94], [-4.13, 2.06, 27.56], [-4.12, 2.06, 29.43], [2.0, 4.22, 29.75], [-0.63, 2.44, 40.38], [-0.87, 0.71, 40.86], [-3.39, 7.35, 40.86], [-8.19, 4.15, 39.39], [-6.48, 4.49, 39.22], [0.39, 1.74, 39.22], [-0.5, 2.57, 37.85], [-0.73, 0.76, 37.86], [-3.34, 7.49, 37.86], [-8.21, 4.13, 36.42], [-6.41, 4.39, 36.42], [0.29, 1.81, 36.42], [-0.52, 2.6, 34.9], [-0.73, 0.79, 34.95], [-3.34, 7.46, 34.98], [0.02, -0.02, 33.42], [-6.54, 4.5, 33.71], [0.26, 1.77, 33.43], [-0.32, 2.44, 31.83], [-0.94, 0.67, 32.08], [-3.38, 7.65, 31.83], [-5.78, 3.47, 40.38], [-1.9, 5.86, 40.86], [-0.3, 4.26, 40.86], [-0.98, 5.19, 39.39], [0.74, 5.52, 39.22], [-4.77, 2.77, 39.22], [-5.65, 3.6, 37.85], [-1.76, 5.91, 37.86], [-0.25, 4.4, 37.86], [-1.0, 5.16, 36.42], [0.8, 5.42, 36.42], [-4.87, 2.84, 36.42], [-5.64, 3.6, 35.0], [-1.77, 5.89, 34.96], [-0.28, 4.4, 34.96], [-1.09, 5.07, 33.44], [0.66, 5.55, 33.69], [-4.73, 2.7, 33.69], [-5.88, 3.34, 32.6], [-1.88, 5.86, 31.78], [-0.31, 4.29, 31.76], [1.43, 4.5, 40.38], [1.19, 2.77, 40.86], [-5.45, 5.29, 40.86], [-6.13, 6.22, 39.39], [-4.42, 6.55, 39.22], [2.45, 3.8, 39.22], [1.56, 4.63, 37.85], [1.34, 2.82, 37.86], [-5.4, 5.43, 37.86], [-6.15, 6.19, 36.42], [-4.35, 6.45, 36.42], [2.35, 3.87, 36.42], [1.56, 4.65, 35.0], [1.3, 2.81, 34.98], [-5.37, 5.43, 34.94], [-6.19, 6.19, 33.42], [-4.39, 6.42, 33.43], [2.46, 3.75, 33.71], [1.29, 4.38, 32.6], [1.48, 2.77, 31.82], [-5.49, 5.22, 32.08], [-3.72, 5.53, 40.38], [-3.96, 3.8, 40.86], [-2.36, 2.2, 40.86], [-3.04, 3.12, 39.39], [-1.33, 3.45, 39.22], [-2.7, 4.83, 39.22], [-3.59, 5.66, 37.85], [-3.82, 3.85, 37.86], [-2.31, 2.34, 37.86], [-3.06, 3.1, 36.42], [-1.26, 3.35, 36.42], [-2.8, 4.9, 36.42], [-3.56, 5.65, 34.9], [-3.8, 3.86, 34.93], [-2.3, 2.35, 34.92], [-3.03, 3.13, 33.42], [-1.24, 3.25, 33.34], [-2.91, 4.93, 33.33], [-3.73, 5.85, 31.83], [-4.01, 3.88, 31.9], [-2.28, 2.16, 31.9]], "largest_force_eV_per_A": 0.057}, "notes_on_the_results": {"warnings": ["The slab of BaHfN₂ carries a field, by which its levels are put 0.48 eV lower at the interface than in its middle. The values are less sure for that."]}, "run_times": ["structure search with the learned potential PET-MAD and D3 (156 atoms): 490 s on 16 vCPUs (AMD EPYC).", "r²SCAN+rVV10 potentials and edges of a bulk crystal in our DFT code (8 atoms): 6 s on 16 vCPUs (AMD EPYC).", "HSE06 band edges of a bulk crystal in our DFT code (8 atoms): 8 s on 16 vCPUs (Intel Xeon).", "r²SCAN+rVV10 relaxation of a slab in our DFT code, 2 runs (156 atoms): 1,973 to 3,936 s each on 16 vCPUs (AMD EPYC).", "r²SCAN+rVV10 single point of a slab in our DFT code (156 atoms): 2,060 s on 16 vCPUs (Intel Xeon).", "r²SCAN+rVV10 relaxation of a slab in our DFT code, 2 runs (72 to 84 atoms): 74 to 149 s each on 16 vCPUs (AMD EPYC).", "r²SCAN+rVV10 single point of a slab in our DFT code, 2 runs (72 to 84 atoms): 43 to 134 s each on 16 vCPUs (AMD EPYC)."]}